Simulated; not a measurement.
{"series": "Diffusion of Ga along the Σ3 (111)[1-10] symmetric tilt boundary of metals", "what_changes": "the host", "about": "These values are gathered from the members' own records, and the series may have further members that aren't given here. A pair of members is compared in the methods that have both. The methods disagree on it if two put it in opposite orders, each by more than any stated margin, and it's otherwise too close to tell if one is within that margin. Signs are counted likewise. A percentage is null where the mean size is within the margin. Agreement between methods doesn't show that they're right.", "quantities": [{"quantity": "activation energy in the easiest direction, in eV", "methods_and_checks": ["r²SCAN forms and saddles in the DFT code, from a learned potential's search, with the other methods as single points on those structures, scaled to their own lattices. They're at 0 K, with one defect in a small periodic cell. Each activation energy counts from the lowest state in its own cell, so a boundary that binds the mover can have a higher one than the crystal and still carry more. H, B, C, N and O were made to travel only as interstitials. This sort missed its lab check, of activation energies in metals. Differences between guests in one metal were off by 0.41 eV, or 148% of their measured size. Differences between metals' self-diffusion were off by 0.50 eV, or 54% of their measured size. Most guests' measurements are of the triple product, which includes segregation, and were compared with the route's top over the guest in the perfect crystal. The median of three of our higher-energy boundaries stood for a polycrystal. Each was taken in its easiest direction, though a real polycrystal needs the harder ones too."], "members": [{"member": "Al (fcc)", "r²SCAN": 1.36, "PBEsol": 1.24, "RPBE": 1.09}, {"member": "Cu (fcc)", "r²SCAN": 1.85, "PBEsol": 1.95, "RPBE": 1.58}, {"member": "Mo (bcc)", "r²SCAN": 1.93, "PBEsol": 1.95, "RPBE": 1.77}], "agreement": {"margin": 0.05, "all methods": {"on_each_member's_sign": {"agree": 3, "disagree": 0}, "on_each_pair's_order": {"agree": 2, "disagree": 0, "too_close_to_tell": 1}}, "PBEsol against r²SCAN": {"on_each_member's_sign": {"agree": 3, "disagree": 0}, "on_each_pair's_order": {"agree": 2, "disagree": 0, "too_close_to_tell": 1}, "mean_difference": 0.0, "mean_absolute_difference_as_percent_of_the_mean_size": 4.7, "mean_absolute_difference_in_changes_between_members_as_percent_of_their_mean_size": 38.6}, "RPBE against r²SCAN": {"on_each_member's_sign": {"agree": 3, "disagree": 0}, "on_each_pair's_order": {"agree": 3, "disagree": 0}, "mean_difference": -0.233, "mean_absolute_difference_as_percent_of_the_mean_size": 13.6, "mean_absolute_difference_in_changes_between_members_as_percent_of_their_mean_size": 19.3}}}, {"quantity": "segregation energy of the lowest state, in eV (negative where it's bound)", "methods_and_checks": ["r²SCAN forms and saddles in the DFT code, from a learned potential's search, with the other methods as single points on those structures, scaled to their own lattices. They're at 0 K, with one defect in a small periodic cell. Each activation energy counts from the lowest state in its own cell, so a boundary that binds the mover can have a higher one than the crystal and still carry more. H, B, C, N and O were made to travel only as interstitials. This sort missed its lab check, of activation energies in metals. Differences between guests in one metal were off by 0.41 eV, or 148% of their measured size. Differences between metals' self-diffusion were off by 0.50 eV, or 54% of their measured size. Most guests' measurements are of the triple product, which includes segregation, and were compared with the route's top over the guest in the perfect crystal. The median of three of our higher-energy boundaries stood for a polycrystal. Each was taken in its easiest direction, though a real polycrystal needs the harder ones too."], "members": [{"member": "Al (fcc)", "r²SCAN": -0.03, "PBEsol": -0.03, "RPBE": -0.03}, {"member": "Cu (fcc)", "r²SCAN": 0.0, "PBEsol": 0.0, "RPBE": 0.0}, {"member": "Mo (bcc)", "r²SCAN": -0.6, "PBEsol": -0.48, "RPBE": -0.47}], "agreement": {"margin": 0.05, "all methods": {"on_each_member's_sign": {"agree": 1, "disagree": 0, "too_close_to_tell": 2}, "on_each_pair's_order": {"agree": 2, "disagree": 0, "too_close_to_tell": 1}}, "PBEsol against r²SCAN": {"on_each_member's_sign": {"agree": 1, "disagree": 0, "too_close_to_tell": 2}, "on_each_pair's_order": {"agree": 2, "disagree": 0, "too_close_to_tell": 1}, "mean_difference": 0.04, "mean_absolute_difference_as_percent_of_the_mean_size": 19.0, "mean_absolute_difference_in_changes_between_members_as_percent_of_their_mean_size": 20.0}, "RPBE against r²SCAN": {"on_each_member's_sign": {"agree": 1, "disagree": 0, "too_close_to_tell": 2}, "on_each_pair's_order": {"agree": 2, "disagree": 0, "too_close_to_tell": 1}, "mean_difference": 0.0433, "mean_absolute_difference_as_percent_of_the_mean_size": 20.6, "mean_absolute_difference_in_changes_between_members_as_percent_of_their_mean_size": 21.7}}}, {"quantity": "activation energy in the easiest direction less the perfect crystal's, in eV", "methods_and_checks": ["r²SCAN forms and saddles in the DFT code, from a learned potential's search, with the other methods as single points on those structures, scaled to their own lattices. They're at 0 K, with one defect in a small periodic cell. Each activation energy counts from the lowest state in its own cell, so a boundary that binds the mover can have a higher one than the crystal and still carry more. H, B, C, N and O were made to travel only as interstitials. This sort missed its lab check, of activation energies in metals. Differences between guests in one metal were off by 0.41 eV, or 148% of their measured size. Differences between metals' self-diffusion were off by 0.50 eV, or 54% of their measured size. Most guests' measurements are of the triple product, which includes segregation, and were compared with the route's top over the guest in the perfect crystal. The median of three of our higher-energy boundaries stood for a polycrystal. Each was taken in its easiest direction, though a real polycrystal needs the harder ones too."], "members": [{"member": "Al (fcc)", "r²SCAN": -0.06, "PBEsol": -0.08, "RPBE": -0.08}, {"member": "Cu (fcc)", "r²SCAN": -0.02, "PBEsol": -0.02, "RPBE": -0.03}, {"member": "Mo (bcc)", "r²SCAN": -2.39, "PBEsol": -2.19, "RPBE": -2.1}], "agreement": {"margin": 0.05, "all methods": {"on_each_member's_sign": {"agree": 2, "disagree": 0, "too_close_to_tell": 1}, "on_each_pair's_order": {"agree": 2, "disagree": 0, "too_close_to_tell": 1}}, "PBEsol against r²SCAN": {"on_each_member's_sign": {"agree": 2, "disagree": 0, "too_close_to_tell": 1}, "on_each_pair's_order": {"agree": 2, "disagree": 0, "too_close_to_tell": 1}, "mean_difference": 0.06, "mean_absolute_difference_as_percent_of_the_mean_size": 8.9, "mean_absolute_difference_in_changes_between_members_as_percent_of_their_mean_size": 9.3}, "RPBE against r²SCAN": {"on_each_member's_sign": {"agree": 2, "disagree": 0, "too_close_to_tell": 1}, "on_each_pair's_order": {"agree": 2, "disagree": 0, "too_close_to_tell": 1}, "mean_difference": 0.0867, "mean_absolute_difference_as_percent_of_the_mean_size": 13.0, "mean_absolute_difference_in_changes_between_members_as_percent_of_their_mean_size": 13.1}}}, {"quantity": "activation energy of that mover's dilute flux in the easiest direction less the perfect crystal's, in eV (with the segregation energy counted)", "methods_and_checks": ["r²SCAN forms and saddles in the DFT code, from a learned potential's search, with the other methods as single points on those structures, scaled to their own lattices. They're at 0 K, with one defect in a small periodic cell. Each activation energy counts from the lowest state in its own cell, so a boundary that binds the mover can have a higher one than the crystal and still carry more. H, B, C, N and O were made to travel only as interstitials. This sort missed its lab check, of activation energies in metals. Differences between guests in one metal were off by 0.41 eV, or 148% of their measured size. Differences between metals' self-diffusion were off by 0.50 eV, or 54% of their measured size. Most guests' measurements are of the triple product, which includes segregation, and were compared with the route's top over the guest in the perfect crystal. The median of three of our higher-energy boundaries stood for a polycrystal. Each was taken in its easiest direction, though a real polycrystal needs the harder ones too."], "members": [{"member": "Al (fcc)", "r²SCAN": -0.09, "PBEsol": -0.1, "RPBE": -0.1}, {"member": "Cu (fcc)", "r²SCAN": -0.02, "PBEsol": -0.02, "RPBE": -0.02}, {"member": "Mo (bcc)", "r²SCAN": -2.99, "PBEsol": -2.67, "RPBE": -2.57}], "agreement": {"margin": 0.05, "all methods": {"on_each_member's_sign": {"agree": 2, "disagree": 0, "too_close_to_tell": 1}, "on_each_pair's_order": {"agree": 3, "disagree": 0}}, "PBEsol against r²SCAN": {"on_each_member's_sign": {"agree": 2, "disagree": 0, "too_close_to_tell": 1}, "on_each_pair's_order": {"agree": 3, "disagree": 0}, "mean_difference": 0.103, "mean_absolute_difference_as_percent_of_the_mean_size": 10.6, "mean_absolute_difference_in_changes_between_members_as_percent_of_their_mean_size": 11.1}, "RPBE against r²SCAN": {"on_each_member's_sign": {"agree": 2, "disagree": 0, "too_close_to_tell": 1}, "on_each_pair's_order": {"agree": 3, "disagree": 0}, "mean_difference": 0.137, "mean_absolute_difference_as_percent_of_the_mean_size": 13.9, "mean_absolute_difference_in_changes_between_members_as_percent_of_their_mean_size": 14.5}}}]}